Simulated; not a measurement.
{"series": "Adsorption of the compounds SiX4 on chlorinated monoclinic HfO₂(-111), with 2.3 terminal Cl and 6.9 bridging Cl per nm²", "what_changes": "the ligands", "about": "These values are gathered from the members' own records, and the series may have further members that aren't given here. A pair of members is compared in the methods that have both. The methods disagree on it if two put it in opposite orders, each by more than any stated margin, and it's otherwise too close to tell if one is within that margin. Signs are counted likewise. A percentage is null where the mean size is within the margin. Agreement between methods doesn't show that they're right.", "quantities": [{"quantity": "adsorption energy, in eV", "methods_and_checks": ["Plane-wave PAW DFT, with one adsorbate in a periodic slab's cell. A learned potential proposed the poses, r²SCAN+rVV10 relaxed the best, and the other functionals took its lowest structure, which they relaxed again on metals and left as it was elsewhere, so another form may be lower in them. Each value is for the lowest structure found in which the adsorbate stays whole, counted from the clean slab and the free adsorbate, and is negative for binding. A member that reacted in every start, or in effect in its lowest structure, is missing. Reactions weren't searched for and no barrier was calculated, so a member with no remark on a lower product may be only metastable too. Members can also differ in their cell, as each one's coverage shows, and unlike surfaces in their slab's thickness and in how fully they're ended."], "members": [{"member": "SiH4", "note": "0.8 per nm²; no bond to the surface; its class is unchecked against measurements", "r²SCAN+rVV10": -0.18, "rev-vdW-DF2": -0.18, "RPBE-D3": -0.2, "HSE06-D3": -0.27, "ωB97M-V": -0.23}, {"member": "SiF4", "note": "0.8 per nm²; no bond to the surface; its class is unchecked against measurements", "r²SCAN+rVV10": -0.29, "rev-vdW-DF2": -0.21, "RPBE-D3": -0.22, "HSE06-D3": -0.31, "ωB97M-V": -0.29}, {"member": "SiCl4", "note": "0.8 per nm²; no bond to the surface; its class is unchecked against measurements", "r²SCAN+rVV10": -0.36, "rev-vdW-DF2": -0.33, "RPBE-D3": -0.35, "HSE06-D3": -0.52, "ωB97M-V": -0.43}, {"member": "SiMe4", "note": "0.8 per nm²; no bond to the surface; its class is unchecked against measurements", "r²SCAN+rVV10": -0.36, "rev-vdW-DF2": -0.33, "RPBE-D3": -0.38, "HSE06-D3": -0.48, "ωB97M-V": -0.43}, {"member": "Si(OEt)4", "note": "0.8 per nm²; no bond to the surface; its class is unchecked against measurements", "r²SCAN+rVV10": -0.72, "rev-vdW-DF2": -0.65, "RPBE-D3": -0.7, "HSE06-D3": -0.88, "ωB97M-V": -0.83}], "agreement": {"margin": 0.05, "all methods": {"on_each_member's_sign": {"agree": 5, "disagree": 0}, "on_each_pair's_order": {"agree": 8, "disagree": 0, "too_close_to_tell": 2}}, "rev-vdW-DF2 against r²SCAN+rVV10": {"on_each_member's_sign": {"agree": 5, "disagree": 0}, "on_each_pair's_order": {"agree": 8, "disagree": 0, "too_close_to_tell": 2}, "mean_difference": 0.042, "mean_absolute_difference_as_percent_of_the_mean_size": 11.0, "mean_absolute_difference_in_changes_between_members_as_percent_of_their_mean_size": 17.4}, "RPBE-D3 against r²SCAN+rVV10": {"on_each_member's_sign": {"agree": 5, "disagree": 0}, "on_each_pair's_order": {"agree": 8, "disagree": 0, "too_close_to_tell": 2}, "mean_difference": 0.012, "mean_absolute_difference_as_percent_of_the_mean_size": 7.3, "mean_absolute_difference_in_changes_between_members_as_percent_of_their_mean_size": 19.1}, "HSE06-D3 against r²SCAN+rVV10": {"on_each_member's_sign": {"agree": 5, "disagree": 0}, "on_each_pair's_order": {"agree": 8, "disagree": 0, "too_close_to_tell": 2}, "mean_difference": -0.11, "mean_absolute_difference_as_percent_of_the_mean_size": 28.8, "mean_absolute_difference_in_changes_between_members_as_percent_of_their_mean_size": 30.4}, "ωB97M-V against r²SCAN+rVV10": {"on_each_member's_sign": {"agree": 5, "disagree": 0}, "on_each_pair's_order": {"agree": 9, "disagree": 0, "too_close_to_tell": 1}, "mean_difference": -0.06, "mean_absolute_difference_as_percent_of_the_mean_size": 15.7, "mean_absolute_difference_in_changes_between_members_as_percent_of_their_mean_size": 20.9}}}]}